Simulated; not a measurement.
{"series": "Adsorption of ZrCl4 on amorphous HfO₂", "what_changes": "how the surface is ended", "about": "These values are gathered from the members' own records, and the series may have further members that aren't given here. A pair of members is compared in the methods that have both. The methods disagree on it if two put it in opposite orders, each by more than any stated margin, and it's otherwise too close to tell if one is within that margin. Signs are counted likewise. A percentage is null where the mean size is within the margin. Agreement between methods doesn't show that they're right.", "quantities": [{"quantity": "adsorption energy, in eV", "methods_and_checks": ["Plane-wave PAW DFT, with one adsorbate in a periodic slab's cell. A learned potential proposed the poses, r²SCAN+rVV10 relaxed the best, and the other functionals took its lowest structure, which they relaxed again on metals and left as it was elsewhere, so another form may be lower in them. Each value is for the lowest structure found in which the adsorbate stays whole, counted from the clean slab and the free adsorbate, and is negative for binding. A member that reacted in every start, or in effect in its lowest structure, is missing. Reactions weren't searched for and no barrier was calculated, so a member with no remark on a lower product may be only metastable too. Members can also differ in their cell, as each one's coverage shows, and unlike surfaces in their slab's thickness and in how fully they're ended."], "members": [{"member": "bare amorphous HfO₂", "note": "0.8 per nm²; Zr bonded to the surface's O at 2.04 Å, with 1 Zr–Cl bond much stretched; the search also met a lower product of a reaction, at -3.96 eV in r²SCAN+rVV10; its class is unchecked against measurements; its own record has a doubt", "r²SCAN+rVV10": -3.7, "rev-vdW-DF2": -3.18, "RPBE-D3": -2.87, "HSE06-D3": -4.0, "ωB97M-V": -3.96}, {"member": "amorphous HfO₂ with 6.7 F per nm²", "note": "0.8 per nm²; Zr bonded to the surface's F at 2.07 Å, with 1 Hf–F bond of the slab opened, reaching below the outermost atoms; counted from a metastable form of the clean slab; its class is unchecked against measurements", "r²SCAN+rVV10": -2.28, "rev-vdW-DF2": -1.75, "RPBE-D3": -1.34, "HSE06-D3": -2.35, "ωB97M-V": -2.38}, {"member": "amorphous HfO₂ with 6.7 OH per nm²", "note": "0.8 per nm²; Zr bonded to the surface's O at 1.94 Å, hydrogen-bonded, with 1 O–H bond of the slab opened, reaching below the outermost atoms; its class is unchecked against measurements", "r²SCAN+rVV10": -2.75, "rev-vdW-DF2": -2.25, "RPBE-D3": -1.97, "HSE06-D3": -2.93, "ωB97M-V": -2.86}], "agreement": {"margin": 0.05, "all methods": {"on_each_member's_sign": {"agree": 3, "disagree": 0}, "on_each_pair's_order": {"agree": 3, "disagree": 0}}, "rev-vdW-DF2 against r²SCAN+rVV10": {"on_each_member's_sign": {"agree": 3, "disagree": 0}, "on_each_pair's_order": {"agree": 3, "disagree": 0}, "mean_difference": 0.517, "mean_absolute_difference_as_percent_of_the_mean_size": 17.8, "mean_absolute_difference_in_changes_between_members_as_percent_of_their_mean_size": 2.1}, "RPBE-D3 against r²SCAN+rVV10": {"on_each_member's_sign": {"agree": 3, "disagree": 0}, "on_each_pair's_order": {"agree": 3, "disagree": 0}, "mean_difference": 0.85, "mean_absolute_difference_as_percent_of_the_mean_size": 29.2, "mean_absolute_difference_in_changes_between_members_as_percent_of_their_mean_size": 11.3}, "HSE06-D3 against r²SCAN+rVV10": {"on_each_member's_sign": {"agree": 3, "disagree": 0}, "on_each_pair's_order": {"agree": 3, "disagree": 0}, "mean_difference": -0.183, "mean_absolute_difference_as_percent_of_the_mean_size": 6.3, "mean_absolute_difference_in_changes_between_members_as_percent_of_their_mean_size": 16.2}, "ωB97M-V against r²SCAN+rVV10": {"on_each_member's_sign": {"agree": 3, "disagree": 0}, "on_each_pair's_order": {"agree": 3, "disagree": 0}, "mean_difference": -0.157, "mean_absolute_difference_as_percent_of_the_mean_size": 5.4, "mean_absolute_difference_in_changes_between_members_as_percent_of_their_mean_size": 11.3}}}]}